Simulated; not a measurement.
{"formula": "Ra2Ge", "space_group": "Pnma", "property": "plasma frequency and Fermi velocity", "method": {"name": "r²SCAN", "program": "The DFT code and BoltzTraP2 26.3.1", "known_error": "In our tests on 28 metals, its plasma frequencies missed the measured ones by 13% in the median and were mostly too high, most of all in the magnets Fe and FeSn, at 1.7 and 2.6 times the measured."}, "notes": ["The remaining notes are on the crystal's structure and ground state.", "Nearly all the compounds of Ra from which the hull is built are copies of like elements' compounds, so a missing competing phase is likelier than usual.", "The ground state's two gaps alone don't show whether spin–orbit coupling has inverted the bands."], "caution": "Some of these results are doubtful; see the notes after them.", "values": {"plasma_frequency_eV": null, "rms_fermi_velocity_1e5_m_per_s": null, "resistivity_times_mean_free_path_1e-16_ohm_m2": null}, "structure": {"cell": {"a": 8.786, "b": 5.602, "c": 10.51}, "sites": [["Ra", "4c", 0.0191, 0.25, 0.1678], ["Ra", "4c", 0.1428, 0.25, 0.5824], ["Ge", "4c", 0.2478, 0.25, 0.8991]], "relaxed_in": "r²SCAN", "starting_structure": "a guess, made by putting other elements into another crystal's structure, with its cell estimated from like compounds, by learned potentials and a fit to DFT's volumes"}, "ground_state": {"method": "r²SCAN", "program": "dft", "energy_above_hull_meV_per_atom": 0, "magnetic_order": "none"}, "notes_on_the_results": {"notes": ["BoltzTraP2 interpolated the bands from 495 irreducible k-points. The sums over the Fermi surface are at 300 K, without spin–orbit coupling. The plasma frequency is Drude's, unscreened. All electrons are taken to have one mean free path λ, which isn't calculated. Correlations that make electrons heavier are left out. The figures below failed a check, so they are only a guide, and aren't given as values.", "The plasma frequency is 0.16 eV along b, 0.12 along a and 0.10 along c, with a root mean square of 0.13. The root-mean-square velocity is 2.65 × 10⁵ m/s. On their own k-mesh, these sums have 0.004 states per eV and atom at the Fermi level.", "The resistivity times λ is 5900 × 10⁻¹⁶ Ω m² along b, 11000 along a and 15000 along c, with a harmonic mean of 9100. A product of over 999 isn't given as a value, since it is only rough, and the k-mesh's noise can make it far too low.", "With under 0.02 states per eV and atom at the Fermi level the sums are unsure, since the k-meshes may miss or misjudge such small pockets of carriers. The valence and conduction bands overlap by next to nothing, if at all, so the number of carriers depends strongly on the temperature.", "A plasma frequency under 0.2 eV may be mostly the k-mesh's noise.", "The remaining notes are on the crystal's structure and ground state.", "The ground state's bands, in r²SCAN, touch or overlap only slightly, and that functional can close a real gap."]}, "run_times": {"this_property": ["r²SCAN single point with band energies, 7 runs (12 atoms, 90 k-points): from 36 s (bands at 36 k-points) to 2.9 min (bands at 320 k-points) on 16 vCPUs (Intel Xeon), summing to 13 min.", "BoltzTraP2, band interpolation and Boltzmann transport, 4 runs (12 atoms, 6 bands): from 1 s (36 irreducible k-points) to 2 s (495 irreducible k-points) on 4 vCPUs (AMD EPYC), summing to 5 s.", "Together these used 3.4 vCPU-hours."]}}